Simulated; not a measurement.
{"property": "nucleation of a metal on a surface: a small cluster", "metal": "Au", "atoms": 3, "substrate": "Si(100)-(2×1), with one H on each dimer atom", "series": ["Au clusters on Si(100)-(2×1), with one H on each dimer atom, by the number of atoms", "Clusters of 3 atoms on Si(100)-(2×1), with one H on each dimer atom, by the metal", "Clusters of 3 Au atoms, by the substrate"], "slab": "The slab was cut from the bulk crystal, with 7 atomic layers and an H-capped back. The lowest 2 layers and their H are held. Its cell has 80 atoms. This is the flat monohydride, whereas a wafer that was last cleaned in HF is rougher and richer in H.", "method": "Plane-wave PAW DFT, with a dipole correction, a 2×2 k-mesh shifted off Γ and 0.03 eV of Gaussian smearing, from which the energies are extrapolated to none. r²SCAN+rVV10 (cutoff 510 eV) chose the structures. PBEsol (510 eV) and rev-vdW-DF2 (510 eV) relaxed those again wherever they give a value, with no wider search. All are on r²SCAN+rVV10's lattice. In the DFT code each final energy had a search for lower electronic states with collinear spins, which doesn't try every magnetic order. There is no spin–orbit, zero-point or thermal term, and no vibrations were calculated. The free atom is in each method's lowest state, which needn't be the real atom's.", "search": "The learned potentials PET-MAD-S v1.6.0 and PET-OMat-S v1.0.0 (with D3) and a third one relaxed 530 random, grown and altered starts, and any that split or came within 4.3 Å of its periodic image was dropped. r²SCAN+rVV10 at 450 eV on a 1×1 k-mesh shifted off Γ began to relax 9 of their low structures, and went on with 1, of which 1 had the full settings. A potential also chose some of the relaxations' steps, but every structure here ends on DFT's own forces (at most 0.06 eV/Å, or 0.08 in the other relaxed methods).", "definitions": "On the learned potentials most of this metal's clusters break bonds of this surface, so flat and heaped ones aren't compared. The energies are of the lowest structure that was met by relaxing clusters onto the surface, and include any reaction, so the binding against free atoms is only a lower bound. A positive binding is a gain.", "known_errors": "This method missed our own marks against measurements. In r²SCAN+rVV10, dimers' binding on metals had a median error of 47% (0.09 eV; always guessing the measured median gives 34%), too strong in 6 of 14, with the right sign in 10 of 11 changes over 0.1 eV. Lone atoms' binding, nearly all on metals, had a median error of 26% (0.53 eV; always guessing the measured median gives 15%), too strong in 21 of 26, with the right sign in 48 of 62 changes over 0.1 eV. Whether the flat cluster of six is the lower gave the observed wetting in 50 of 59 pairs, and wrongly said 'wets' in 9 and 'does not wet' in 0, while guessing that metals alone are wetted gets 50. No nitride, silica or passivated face was among these. A search of twice the effort from another seed, on 5 random pairs of this sort, ended over 0.1 eV lower for 3 of 10 structures and as much higher for 1 (by at most 0.6 eV, or 4% of that one's binding against free atoms).", "doubts": ["Some of these results are doubtful; see the notes after them."], "energies_eV": {"binding per atom, against lone adatoms": {"r²SCAN+rVV10": 0.46, "PBEsol": 0.61, "rev-vdW-DF2": 0.41}, "energy per atom over the bulk metal": {"r²SCAN+rVV10": 0.97, "PBEsol": 0.82, "rev-vdW-DF2": 0.81}, "binding per atom, against free atoms": {"r²SCAN+rVV10": 2.85, "PBEsol": 2.91, "rev-vdW-DF2": 2.56}}, "agreement_on_the_sign": {"binding per atom, against lone adatoms": "all 3 methods agree"}, "structures_in_r²SCAN+rVV10": {"surface_cell_ang": [[10.87, 0.0], [0.0, 10.87]], "lowest": {"shape": "planar", "distances_between_neighbours_ang": [2.69, 2.71], "each_atom's_nearest_in_the_slab_ang": ["Si 2.32, Si 2.44", "H 1.89, Si 2.37, Si 2.49", "H 1.60, Si 2.56"], "heights_over_the_clean_slab's_highest_atom_but_H_ang": [1.45, 0.86, 2.7], "slab_bonds_parted": {"H–Si": 1, "Si–Si": 1}, "largest_move_of_a_slab_atom_but_H_ang": 0.81, "bader_charge_e": -1.29, "atoms'_Hirshfeld_moments_muB": [0.2, 0.1, 0.2], "moment_of_the_cell_muB": 1.0, "highest_filled_and_lowest_empty_level_on_the_mesh_from_the_vacuum_eV": [-5.01, -4.6], "binding_within_the_cluster_lifted_off_and_frozen_eV": 3.65, "binding_of_that_frozen_cluster_to_the_slab_eV": 4.9, "distance_to_its_periodic_image_ang": 8.3, "atoms_from_its_middle_ang": ["Au 1.55 -1.61 -0.22", "Au -1.57 1.40 -0.81", "Au 0.02 0.21 1.03"], "nearest_slab_atoms_ang": ["H 0.65 -0.12 2.46", "H -2.84 2.69 -0.26", "Si 2.86 -3.00 -1.53", "Si 0.05 -0.18 -1.50", "Si -3.18 3.04 -1.78", "Si -4.08 1.17 -2.91", "H 3.80 -3.94 -0.83", "Si -1.31 3.94 -2.91"]}}, "lone_adatom": {"binding_against_the_free_atom_eV": {"r²SCAN+rVV10": 2.39, "PBEsol": 2.3, "rev-vdW-DF2": 2.14}, "in_r²SCAN+rVV10": {"each_atom's_nearest_in_the_slab_ang": ["Si 2.36, Si 2.36"], "heights_over_the_clean_slab's_highest_atom_but_H_ang": [1.34], "slab_bonds_parted": {"Si–Si": 1}, "largest_move_of_a_slab_atom_but_H_ang": 0.81, "bader_charge_e": -0.84, "atoms'_Hirshfeld_moments_muB": [0.3], "moment_of_the_cell_muB": 1.0, "highest_filled_and_lowest_empty_level_on_the_mesh_from_the_vacuum_eV": [-5.05, -4.24]}}, "free_atom's_unpaired_electrons": {"r²SCAN+rVV10": 1.0, "PBEsol": 1.0, "rev-vdW-DF2": 1.0, "HSE06+D3(BJ)": 1.0}, "bulk_metal_cohesive_energy_eV": {"r²SCAN+rVV10": 3.82, "PBEsol": 3.73, "rev-vdW-DF2": 3.37}, "clean_slab_in_r²SCAN+rVV10": {"band_edges_from_the_vacuum_on_a_2x2_mesh_through_Gamma_eV": [-5.19, -3.77]}, "other_runs": "Those of the lone adatom, the clean slab and the other references are in this pair's record of two atoms, and each smaller cluster's in its own.", "notes_on_the_results": {"doubts": ["On the learned potentials, bonds of the slab parted under 69% of the clusters of four that were let down on it. Such structures are many, so a lower one may well have been missed, for the lone adatom too."]}, "run_times": ["relaxations with a learned potential, and not DFT, 2 runs (83 atoms): 11 to 19 s each on one shared H100.", "search for a cluster's structures on the learned potential PET-MAD-S v1.6.0 (83 atoms): 1,000 s on 8 vCPUs (AMD EPYC).", "search for a cluster's structures on the learned potential PET-OMat-S v1.0.0 (83 atoms): 609 s on 8 vCPUs (AMD EPYC).", "r²SCAN+rVV10 points of a first look at a cluster, in the DFT code, 4 runs (83 atoms): 67 to 155 s each on 8 vCPUs (AMD EPYC, Intel Xeon).", "r²SCAN+rVV10 points of a first look at a cluster (first steps chosen on PET-MAD-S v1.6.0, corrected to them), in the DFT code, 2 runs (83 atoms): 134 to 232 s each on 8 vCPUs (AMD EPYC, Intel Xeon).", "r²SCAN+rVV10 points of a first look at a cluster (first steps chosen on PET-OMat-S v1.0.0, corrected to them), in the DFT code, 3 runs (83 atoms): 96 to 240 s each on 8 vCPUs (AMD EPYC, Intel Xeon).", "r²SCAN+rVV10 points that relax a cluster, with the search for lower states (first steps chosen on PET-MAD-S v1.6.0, corrected to them), in the DFT code (83 atoms): 709 s on 16 vCPUs (Intel Xeon).", "PBEsol points that relax a cluster, with the search for lower states (first steps chosen on PET-MAD-S v1.6.0, corrected to them), in the DFT code (83 atoms): 176 s on 16 vCPUs (AMD EPYC).", "rev-vdW-DF2 points that relax a cluster, with the search for lower states (first steps chosen on PET-MAD-S v1.6.0, corrected to them), in the DFT code (83 atoms): 204 s on 16 vCPUs (Intel Xeon 6975P-C).", "r²SCAN+rVV10 single points of a cluster lifted off its slab, with the search for lower states, in the DFT code (3 atoms): 179 s on 8 vCPUs (Intel Xeon)."]}